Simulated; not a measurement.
{"material": "P-62m NaO(10-10) on Pn-3m Cu₂O(110)", "family": "junctions of semiconductors and insulators", "design": {"substrate": "Cu2O", "film": "NaO", "fit": 1}, "method": "One abrupt interface between two stoichiometric slabs in vacuum, at 0 K, with the film strained to the substrate. Indices are on the axes of each space group's standard setting. Each crystal was relaxed beforehand in r²SCAN+rVV10 in VASP. The learned potential PET-MAD ranked its faces and endings, and with D3 chose the arrangement, and but for magnetic metals and some other magnets set the film's thinning and inner displacements and each slab's far face, which DFT holds as they are. r²SCAN+rVV10 in our DFT code (PAW, 480 eV, dipole correction) relaxed up to 6 Å on each side of the interface, and the same atoms of each slab alone, for up to three pairs of endings. The values are those of the pair with the highest work of separation less the cost of its two cuts, which is the potential's. That pair's bare substrate is then looked up in a table, made once beforehand, of the slabs that this library's calculations relaxed for the same cut of that face. The lowest in the same cell and on the same k-mesh is taken, unless one on another mesh, or in a smaller cell that tiles this one, is clearly lower. Any with more paired anions is passed over. The table's slab is run as it stands, in this cell and on this k-mesh, and here it's 0.18 J/m² lower than the search's own. So the work of separation, the substrate's bare levels and the dipole are that slab's. The bare film is the search's own, and may not be its lowest. The field that carries the joined cell's band edges to the interface is still fitted with the search's own slab. Band edges are those of the unstrained bulk crystals in HSE06, plus any spin–orbit shift, lined up by the atoms' potentials in each slab's middle, and followed to the interface along any field there. The spin–orbit shifts of Cu₂O are from r²SCAN in VASP.", "check_against_measurements": {"summary": "The valence offsets were compared with published measurements on 103 pairs, whatever face was measured, and the conduction offsets on 40, many of them derived from measured gaps. They were 0.91 and 0.93 eV off (root mean square). Half of the valence offsets were within 0.38 eV, but 19 missed by over 1 eV, and the worst by 3.9 eV. Sorted afterwards, those with a face that is said to be made neutral by a partly filled plane, or with a warning of a field, did no better than predicting no change, and those with a gap of over 6 eV were about 1.2 eV off. The work and the dipole are unchecked. About a fifth of the library was added after this comparison: most of its magnets, ordered alloys and semimetals, every crystal of over 24 atoms, and those with Pr, Nd or a noble gas.", "properties": {"valence offset": {"bar": "missed, with a mean error in a change of 0.92 eV, against a bar of 0.35 and 1.76 for predicting no change", "least_change_taken_as_resolved": "0.95 eV"}, "conduction offset": {"bar": "missed, with a mean error in a change of 0.70 eV, against a bar of 0.35 and 1.42 for predicting no change", "least_change_taken_as_resolved": "0.95 eV"}}}, "warnings": ["Nothing tests how far the two crystals would react in time, or whether this interface could be grown. Other faces, endings or oxygen contents can give very different values."], "caution": "Some of these results are doubtful; see the notes after them.", "substrate": {"formula": "Cu2O", "space_group": "Pn-3m", "lattice_lengths_A": [4.24, 4.24, 4.24], "face": "(110)", "cells_in_the_ending": 1, "outer_planes_before_relaxing": "Cu, Cu₂O₂ at 1.5 Å, Cu₂ at 3.0 Å (the cut goes through a plane of Cu₂, and leaves it partly filled, with Cu)", "on_the_relaxed_bare_face": "each element's outermost atom lies at a depth of 0.0 Å for Cu and 0.4 Å for O", "hse06_gap_eV": 1.95, "r2scan_rvv10_gap_without_spin_orbit_coupling_eV": 0.79, "spin_orbit_coupling_included": true, "bare_ionisation_energy_eV": 5.28, "bare_electron_affinity_eV": 3.33}, "film": {"formula": "NaO", "space_group": "P-62m", "lattice_lengths_A": [6.106, 6.106, 4.4], "face": "(10-10)", "cells_in_the_ending": 1, "outer_planes_before_relaxing": "NaO₂, Na at 0.3 Å, Na₂O₂ at 1.9 Å", "on_the_relaxed_bare_face": "each element's outermost atom lies at a depth of 0.0 Å for Na and 0.2 Å for O", "note": "The lattice lengths are the unstrained crystal's, and the bare levels the strained film's.", "hse06_gap_eV": 3.98, "r2scan_rvv10_gap_without_spin_orbit_coupling_eV": 2.45, "spin_orbit_coupling_included": false, "bare_ionisation_energy_eV": 4.34, "bare_electron_affinity_eV": 0.36}, "fit": "1 cell of NaO(10-10) on 1 of Cu₂O(110), with [0001] along [001], in 25.4 Å² and 96 atoms; the film is strained by −1.8% and −3.6% in the plane and +1.7% along its normal", "values": {"valence_offset_eV": -1.43, "conduction_offset_eV": 0.59, "work_of_separation_J_per_m2": 1.69, "shortest_distance_across_A": 1.85, "interface_dipole_eV": -2.37, "alignment": "straddling (type I), with the lower conduction edge in Cu₂O and the higher valence edge in Cu₂O"}, "standard_errors": {}, "definitions": {"valence_offset_eV": "The film's valence edge less the substrate's.", "conduction_offset_eV": "The film's conduction edge less the substrate's.", "work_of_separation_J_per_m2": "The energy to part the interface into two relaxed slabs, with the film still strained.", "shortest_distance_across_A": "The shortest distance between an atom of the substrate and one of the film.", "interface_dipole_eV": "How far joining raises the film's levels against the substrate's, from where a common vacuum level puts them."}, "search": ["the learned potential PET-MAD, with D3's dispersion, relaxed 32 placings, and has a work of separation of 2.02 J/m² for this one, against its own bare slabs", "Cu₂O ends, before relaxing and in one cell of its face, in Cu, Cu₂O₂ at 1.5 Å, Cu₂ at 3.0 Å (the cut goes through a plane of Cu₂, and leaves it partly filled, with Cu)", "NaO ends, before relaxing and in one cell of its face, in NaO₂, Na at 0.3 Å, Na₂O₂ at 1.9 Å"], "other_endings": [], "bonding": "shortest distance across 1.85 Å (O–Cu, the film's atom first); contacts within 1.17 times their covalent radii and 0.7 Å of both atoms' shortest: O–Cu 3.9 per nm² at 1.85 Å, Na–O 7.9 per nm² at 2.36–2.49 Å, Na–Cu 7.9 per nm² at 2.76–3.05 Å", "structure": {"cell_A": [[4.24, 0.0, 0.0], [0.0, 5.996, 0.0], [0.0, 0.0, 57.6]], "symbols": "Cu Cu Cu O O Cu Cu Cu Cu O O Cu Cu Cu Cu O O Cu Cu Cu Cu O O Cu Cu Cu Cu O O Cu Cu Cu Cu O O Cu Cu Cu Cu O O Cu Cu Cu Cu O O Cu Na O O Na Na Na O O Na O O Na Na O O Na Na Na O O Na O O Na Na O O Na Na Na O O Na O O Na Na O O Na Na Na O O Na O O Na", "substrate_atoms": 48, "positions_from_the_learned_potential_A": [[1.82, 3.0, 6.91], [3.36, 4.6, 7.73], [3.36, 1.41, 7.72], [0.05, 3.0, 7.57], [2.24, 0.0, 7.6], [1.14, 0.0, 9.04], [0.92, 3.0, 9.23], [3.24, 1.52, 10.58], [3.24, 4.49, 10.58], [0.05, 0.01, 10.54], [2.15, 3.0, 10.61], [1.06, 3.0, 12.06], [1.06, 0.0, 12.06], [3.18, 4.5, 13.56], [3.18, 1.5, 13.56], [0.0, 3.0, 13.56], [2.12, 0.0, 13.56], [1.06, 0.0, 15.06], [1.06, 3.0, 15.06], [3.18, 1.5, 16.56], [3.18, 4.5, 16.56], [0.0, 0.0, 16.56], [2.12, 3.0, 16.56], [1.06, 3.0, 18.06], [1.06, 0.0, 18.06], [3.18, 4.5, 19.56], [3.18, 1.5, 19.56], [0.0, 3.0, 19.56], [2.12, 0.0, 19.56], [1.06, 0.0, 21.06], [1.06, 3.0, 21.06], [3.18, 1.5, 22.56], [3.18, 4.5, 22.56], [0.0, 0.0, 22.56], [2.12, 3.0, 22.56], [1.06, 3.0, 24.06], [1.06, 0.0, 24.06], [3.27, 4.5, 25.46], [3.27, 1.52, 25.47], [0.09, 3.01, 25.62], [2.22, 0.01, 25.46], [0.94, 0.01, 26.78], [0.89, 3.01, 27.3], [2.82, 1.55, 28.28], [2.82, 4.48, 28.21], [3.85, 0.01, 28.04], [1.87, 3.04, 28.9], [0.89, 0.04, 29.38], [0.4, 5.12, 50.69], [1.77, 3.45, 50.48], [3.27, 3.46, 50.49], [2.52, 1.44, 50.44], [2.52, 4.59, 48.73], [0.4, 2.63, 48.79], [1.16, 0.42, 48.87], [3.88, 0.42, 48.87], [2.52, 1.32, 47.17], [1.76, 3.43, 46.96], [3.29, 3.43, 46.97], [0.4, 5.35, 46.83], [0.4, 2.35, 45.36], [1.76, 0.44, 45.2], [3.29, 0.44, 45.2], [2.52, 4.33, 45.04], [2.52, 1.6, 43.41], [0.4, 5.62, 43.41], [1.16, 3.43, 43.41], [3.88, 3.43, 43.41], [2.52, 4.33, 41.78], [1.76, 0.44, 41.61], [3.29, 0.44, 41.61], [0.4, 2.36, 41.45], [0.4, 5.35, 39.99], [1.76, 3.44, 39.82], [3.29, 3.44, 39.83], [2.52, 1.33, 39.66], [2.52, 4.6, 38.03], [0.4, 2.62, 38.03], [1.16, 0.43, 38.03], [3.88, 0.43, 38.03], [2.52, 1.33, 36.41], [1.76, 3.44, 36.24], [3.29, 3.44, 36.24], [0.4, 5.35, 36.08], [0.4, 2.36, 34.61], [1.76, 0.44, 34.46], [3.29, 0.44, 34.46], [2.52, 4.32, 34.28], [2.53, 1.62, 32.71], [0.39, 5.61, 32.69], [1.17, 3.42, 32.6], [3.89, 3.42, 32.61], [2.55, 4.3, 30.98], [1.76, 0.4, 30.96], [3.28, 0.47, 30.97], [0.43, 2.36, 30.64]], "relaxed_positions_A": [[1.82, 3.0, 6.91], [3.36, 4.6, 7.73], [3.36, 1.41, 7.72], [0.05, 3.0, 7.57], [2.24, 0.0, 7.6], [1.14, 0.0, 9.04], [0.92, 3.0, 9.23], [3.24, 1.52, 10.58], [3.24, 4.49, 10.58], [0.05, 0.01, 10.54], [2.15, 3.0, 10.61], [1.06, 3.0, 12.06], [1.06, 0.0, 12.06], [3.18, 4.5, 13.56], [3.18, 1.5, 13.56], [0.0, 3.0, 13.56], [2.12, 0.0, 13.56], [1.06, 0.0, 15.06], [1.06, 3.0, 15.06], [3.18, 1.5, 16.56], [3.18, 4.5, 16.56], [0.0, 0.0, 16.56], [2.12, 3.0, 16.56], [1.06, 3.0, 18.06], [1.06, 0.0, 18.06], [3.18, 4.5, 19.56], [3.18, 1.5, 19.56], [0.0, 3.0, 19.56], [2.12, 0.0, 19.56], [1.06, 0.0, 21.06], [1.06, 3.0, 21.06], [3.18, 1.5, 22.56], [3.18, 4.5, 22.56], [0.0, 0.0, 22.56], [2.12, 3.0, 22.56], [1.06, 3.0, 24.06], [1.06, 0.0, 24.06], [3.28, 4.48, 25.47], [3.28, 1.52, 25.48], [0.12, 3.0, 25.64], [2.24, 0.0, 25.44], [0.98, 0.01, 26.78], [0.94, 3.01, 27.31], [2.83, 1.54, 28.33], [2.85, 4.47, 28.24], [3.87, 0.0, 28.03], [1.9, 3.04, 28.93], [0.86, 0.05, 29.4], [0.39, 5.12, 50.73], [1.75, 3.46, 50.53], [3.26, 3.46, 50.54], [2.51, 1.44, 50.49], [2.51, 4.6, 48.77], [0.39, 2.63, 48.83], [1.15, 0.43, 48.91], [3.87, 0.42, 48.91], [2.51, 1.33, 47.21], [1.75, 3.44, 47.01], [3.27, 3.44, 47.01], [0.39, 5.35, 46.87], [0.39, 2.36, 45.4], [1.74, 0.45, 45.24], [3.28, 0.45, 45.24], [2.51, 4.33, 45.08], [2.51, 1.61, 43.45], [0.39, 5.62, 43.45], [1.15, 3.44, 43.45], [3.87, 3.43, 43.45], [2.51, 4.33, 41.82], [1.74, 0.45, 41.65], [3.28, 0.45, 41.66], [0.39, 2.36, 41.49], [0.39, 5.36, 40.03], [1.74, 3.45, 39.87], [3.28, 3.45, 39.87], [2.51, 1.33, 39.7], [2.51, 4.61, 38.07], [0.39, 2.62, 38.07], [1.15, 0.44, 38.07], [3.87, 0.44, 38.07], [2.51, 1.33, 36.45], [1.74, 3.45, 36.28], [3.28, 3.45, 36.28], [0.39, 5.36, 36.12], [0.39, 2.36, 34.64], [1.74, 0.44, 34.49], [3.27, 0.44, 34.5], [2.51, 4.32, 34.3], [2.51, 1.63, 32.72], [0.38, 5.62, 32.7], [1.15, 3.43, 32.63], [3.89, 3.43, 32.63], [2.54, 4.3, 30.98], [1.73, 0.4, 30.99], [3.27, 0.46, 30.98], [0.42, 2.37, 30.63]], "largest_force_eV_per_A": 0.033}, "notes_on_the_results": {"warnings": ["Cu₂O's bare levels, and so the dipole, are those of its partly filled plane, and may be far from a real surface's. So may the line-up, where the crystals hardly bond.", "Alone, the slab of Cu₂O has rearranged, moving an atom of Cu by 1.8 Å. Its bare levels are that slab's, and the work is measured against it.", "The method joins the film to the table's slab again only where under 0.5 J/m² of work is left, so this joined cell is the search's own, and may not be the lowest. A lower one would have a higher work, and could have another line-up and dipole.", "The comparison with measurements had each search's own bare slabs and joined cell, so it doesn't test a work that is found this way."]}, "run_times": ["structure search with the learned potential PET-MAD and D3 (96 atoms): 228 s on 16 vCPUs (AMD EPYC).", "r²SCAN+rVV10 potentials and edges of a bulk crystal in our DFT code, 2 runs (6 to 12 atoms): 6 to 7 s each on 16 vCPUs (AMD EPYC).", "HSE06 band edges of a bulk crystal in our DFT code, 2 runs (6 to 12 atoms): 8 to 9 s each on 16 vCPUs (AMD EPYC).", "r²SCAN+rVV10 relaxation of a slab in our DFT code, 3 runs (48 to 96 atoms): 40 to 213 s each on 16 vCPUs (AMD EPYC, Intel Xeon).", "r²SCAN+rVV10 single point of a slab in our DFT code, 3 runs (48 to 96 atoms): 52 to 122 s each on 16 vCPUs (AMD EPYC, Intel Xeon).", "r²SCAN+rVV10 single point of the table's slab in our DFT code (48 atoms): 32 s on 16 vCPUs (AMD EPYC).", "HSE06 band edges of Cu₂O, at listed points and over the zone, in our DFT code (6 atoms): 9 s on 16 vCPUs (AMD EPYC).", "HSE06 band edges of NaO, at listed points and over the zone, in our DFT code (12 atoms): 15 s on 16 vCPUs (AMD EPYC)."]}